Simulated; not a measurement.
{"material": "P4/nmm SnO(001) on I-42d ZnGeP₂(100)", "family": "junctions of semiconductors and insulators", "design": {"substrate": "ZnGeP2", "film": "SnO", "fit": 1}, "method": "One abrupt interface between two stoichiometric slabs in vacuum, at 0 K, with the film strained to the substrate. Indices are on the axes of each space group's standard setting. Each crystal was relaxed beforehand in r²SCAN+rVV10 in VASP. The learned potential PET-MAD ranked its faces and endings, and with D3 chose the arrangement, and but for magnetic metals and some other magnets set the film's thinning and inner displacements and each slab's far face, which DFT holds as they are. r²SCAN+rVV10 in our DFT code (PAW, 480 eV, dipole correction) relaxed up to 6 Å on each side of the interface, and the same atoms of each slab alone, for up to three pairs of endings. The values are those of the pair with the highest work of separation less the cost of its two cuts, which is the potential's less what the bare slabs gain in DFT. Band edges are those of the unstrained bulk crystals in HSE06, plus any spin–orbit shift from r²SCAN in VASP, lined up by the atoms' potentials in each slab's middle, and followed to the interface along any field there.", "check_against_measurements": {"summary": "The valence offsets were compared with published measurements on 103 pairs, whatever face was measured, and the conduction offsets on 40, many of them derived from measured gaps. They were 0.91 and 0.93 eV off (root mean square). Half of the valence offsets were within 0.38 eV, but 19 missed by over 1 eV, and the worst by 3.9 eV. Sorted afterwards, those with a face that is said to be made neutral by a partly filled plane, or with a warning of a field, did no better than predicting no change, and those with a gap of over 6 eV were about 1.2 eV off. The work and the dipole are unchecked. About a fifth of the library was added after this comparison: most of its magnets, ordered alloys and semimetals, every crystal of over 24 atoms, and those with Pr, Nd or a noble gas.", "properties": {"valence offset": {"bar": "missed, with a mean error in a change of 0.92 eV, against a bar of 0.35 and 1.76 for predicting no change", "least_change_taken_as_resolved": "0.95 eV"}, "conduction offset": {"bar": "missed, with a mean error in a change of 0.70 eV, against a bar of 0.35 and 1.42 for predicting no change", "least_change_taken_as_resolved": "0.95 eV"}}}, "warnings": ["Nothing tests how far the two crystals would react in time, or whether this interface could be grown. Other faces, endings or oxygen contents can give very different values."], "caution": "Some of these results are doubtful; see the notes after them.", "substrate": {"formula": "ZnGeP2", "space_group": "I-42d", "lattice_lengths_A": [5.432, 5.432, 10.681], "face": "(100)", "cells_in_the_ending": 1, "outer_planes_before_relaxing": "ZnGe, P₄ at 1.4 Å, Zn₂Ge₂ at 2.7 Å (the cut goes through a plane of Zn₂Ge₂, and leaves it partly filled, with ZnGe)", "on_the_relaxed_bare_face": "each element's outermost atom lies at a depth of 0.0 Å for Ge, 1.3 Å for Zn and 1.5 Å for P", "hse06_gap_eV": 1.87, "r2scan_rvv10_gap_without_spin_orbit_coupling_eV": 1.39, "spin_orbit_coupling_included": true, "bare_ionisation_energy_eV": 4.92, "bare_electron_affinity_eV": 3.06}, "film": {"formula": "SnO", "space_group": "P4/nmm", "lattice_lengths_A": [3.797, 3.797, 4.771], "face": "(001)", "cells_in_the_ending": 1, "outer_planes_before_relaxing": "Sn, O₂ at 1.2 Å, Sn at 2.3 Å", "on_the_relaxed_bare_face": "each element's outermost atom lies at a depth of 0.0 Å for Sn and 1.2 Å for O", "note": "The lattice lengths are the unstrained crystal's, and the bare levels the strained film's.", "hse06_gap_eV": 0.24, "r2scan_rvv10_gap_without_spin_orbit_coupling_eV": -0.01, "spin_orbit_coupling_included": true, "bare_ionisation_energy_eV": 4.36, "bare_electron_affinity_eV": 4.11}, "fit": "4 cells of SnO(001) on 1 of ZnGeP₂(100), with [110] along [010], in 58.0 Å² and 152 atoms; the film is strained by +1.2% and −0.5% in the plane and +0.3% along its normal", "values": {"valence_offset_eV": 0.11, "conduction_offset_eV": -1.52, "work_of_separation_J_per_m2": 0.52, "shortest_distance_across_A": 2.66, "interface_dipole_eV": -0.46, "alignment": "between types I and II, as the two valence edges are nearly level"}, "standard_errors": {"valence_offset_eV": 0.2, "conduction_offset_eV": 0.2, "interface_dipole_eV": 0.2}, "definitions": {"valence_offset_eV": "The film's valence edge less the substrate's.", "conduction_offset_eV": "The film's conduction edge less the substrate's.", "work_of_separation_J_per_m2": "The energy to part the interface into two relaxed slabs, with the film still strained.", "shortest_distance_across_A": "The shortest distance between an atom of the substrate and one of the film.", "interface_dipole_eV": "How far joining raises the film's levels against the substrate's, from where a common vacuum level puts them.", "standard_errors": "Rough allowances for tied endings, a field in a slab, charge in r²SCAN's bands or a semimetal's gap on the k-mesh. They aren't statistical, and leave out the method's own error."}, "search": ["the learned potential PET-MAD, with D3's dispersion, relaxed 32 placings of 2 pairs of endings, and has a work of separation of 0.56 J/m² for this one", "ZnGeP₂ ends, before relaxing and in one cell of its face, in ZnGe, P₄ at 1.4 Å, Zn₂Ge₂ at 2.7 Å (the cut goes through a plane of Zn₂Ge₂, and leaves it partly filled, with ZnGe)", "SnO ends, before relaxing and in one cell of its face, in Sn, O₂ at 1.2 Å, Sn at 2.3 Å"], "other_endings": ["in the same DFT with ZnGeP₂ ending in P₂, Zn₂Ge₂ at 1.4 Å, P₄ at 2.7 Å (the cut goes through a plane of P₄, and leaves it partly filled, with P₂), which ranks 0.05 J/m² behind: valence offset +0.73 eV, conduction offset −0.90 eV, dipole −0.53 eV and work of separation 0.36 J/m², with a bare ionisation energy of 5.61 eV for ZnGeP₂ and Sn–P nearest across (its joined cell's furthest atom, of O, moved 1.23 Å; less sure, for a rearranged joined cell)"], "bonding": "shortest distance across 2.66 Å (Sn–Zn, the film's atom first); contacts within 1.17 times their covalent radii and 0.7 Å of both atoms' shortest: Sn–Zn 3.4 per nm² at 2.66–2.75 Å, Sn–Ge 3.4 per nm² at 2.69–2.81 Å, Sn–P 1.7 per nm² at 2.77 Å", "structure": {"cell_A": [[5.432, 0.0, 0.0], [0.0, 10.681, 0.0], [0.0, 0.0, 61.44]], "symbols": "Zn Ge P P P P Zn Zn Ge Ge P P P P Zn Zn Ge Ge P P P P Zn Zn Ge Ge P P P P Zn Zn Ge Ge P P P P Zn Zn Ge Ge P P P P Zn Zn Ge Ge P P P P Zn Zn Ge Ge P P P P Zn Zn Ge Ge P P P P Zn Ge Sn O O Sn Sn O O Sn Sn O O Sn Sn O O Sn Sn O O Sn Sn O O Sn Sn O O Sn Sn O O Sn Sn O O Sn Sn O O Sn Sn O O Sn Sn O O Sn Sn O O Sn Sn O O Sn Sn O O Sn Sn O O Sn Sn O O Sn Sn O O Sn Sn O O Sn Sn O O Sn", "substrate_atoms": 72, "positions_from_the_learned_potential_A": [[5.43, 2.69, 8.21], [4.99, 7.4, 6.84], [4.69, 8.71, 8.69], [1.63, 1.21, 8.39], [0.87, 7.12, 8.77], [3.85, 4.24, 8.56], [2.79, 8.0, 9.97], [0.17, 0.05, 9.87], [2.65, 2.67, 9.89], [5.33, 5.35, 10.03], [1.33, 4.01, 11.3], [4.03, 6.64, 11.44], [4.06, 1.31, 11.23], [1.41, 9.37, 11.35], [5.41, 2.64, 12.65], [2.66, 5.29, 12.72], [0.01, 8.02, 12.68], [2.75, 0.02, 12.67], [4.07, 9.35, 14.02], [1.38, 1.34, 14.04], [1.34, 6.68, 14.04], [4.07, 4.01, 14.06], [2.72, 8.01, 15.4], [0.0, 0.0, 15.4], [2.72, 2.67, 15.4], [0.0, 5.34, 15.4], [1.36, 4.01, 16.73], [4.1, 6.68, 16.76], [4.05, 1.34, 16.76], [1.36, 9.35, 16.78], [0.0, 2.67, 18.12], [2.72, 5.34, 18.12], [0.0, 8.01, 18.12], [2.72, 0.0, 18.12], [4.07, 9.35, 19.45], [1.38, 1.34, 19.47], [1.34, 6.68, 19.47], [4.07, 4.01, 19.5], [2.72, 8.01, 20.83], [0.0, 0.0, 20.83], [2.72, 2.67, 20.83], [0.0, 5.34, 20.83], [1.36, 4.01, 22.17], [4.1, 6.68, 22.19], [4.05, 1.34, 22.19], [1.36, 9.35, 22.21], [0.0, 2.67, 23.55], [2.72, 5.34, 23.55], [0.0, 8.01, 23.55], [2.72, 0.0, 23.55], [4.07, 9.35, 24.88], [1.38, 1.34, 24.91], [1.34, 6.68, 24.91], [4.07, 4.01, 24.93], [2.72, 8.0, 26.28], [5.42, 0.02, 26.25], [2.73, 2.66, 26.3], [0.01, 5.33, 26.26], [1.34, 4.0, 27.62], [4.09, 6.64, 27.61], [4.09, 1.33, 27.63], [1.35, 9.38, 27.59], [0.01, 2.67, 29.08], [2.72, 5.32, 29.03], [0.01, 8.03, 28.91], [2.69, 0.01, 28.98], [3.92, 9.16, 30.3], [1.64, 1.49, 30.42], [1.46, 6.88, 30.33], [3.87, 3.82, 30.46], [0.04, 10.68, 30.86], [5.35, 5.38, 31.08], [4.09, 9.41, 54.6], [2.73, 0.07, 53.44], [0.02, 0.07, 53.45], [4.09, 1.4, 52.3], [4.09, 9.4, 49.71], [2.73, 0.06, 48.56], [0.01, 0.06, 48.56], [4.09, 1.39, 47.41], [4.09, 9.4, 44.92], [2.73, 0.06, 43.77], [0.01, 0.06, 43.77], [4.09, 1.39, 42.62], [4.09, 9.4, 40.13], [2.73, 0.06, 38.99], [0.01, 0.06, 38.99], [4.09, 1.39, 37.84], [4.13, 9.53, 35.15], [2.81, 0.11, 33.93], [0.15, 10.64, 34.1], [3.89, 1.56, 32.56], [4.09, 4.07, 54.6], [2.73, 5.41, 53.44], [0.02, 5.41, 53.45], [4.09, 6.74, 52.3], [4.09, 4.06, 49.71], [2.73, 5.4, 48.56], [0.01, 5.4, 48.56], [4.09, 6.73, 47.41], [4.09, 4.06, 44.92], [2.73, 5.4, 43.77], [0.01, 5.4, 43.77], [4.09, 6.73, 42.62], [4.09, 4.06, 40.13], [2.73, 5.4, 38.99], [0.01, 5.4, 38.99], [4.09, 6.73, 37.84], [4.04, 3.94, 35.22], [2.69, 5.41, 34.07], [5.41, 5.38, 34.36], [4.13, 6.71, 33.1], [1.38, 1.4, 54.6], [0.02, 2.74, 53.44], [2.73, 2.74, 53.45], [1.38, 4.07, 52.3], [1.37, 1.39, 49.71], [0.01, 2.73, 48.56], [2.73, 2.73, 48.56], [1.37, 4.06, 47.41], [1.37, 1.39, 44.92], [0.01, 2.73, 43.77], [2.73, 2.73, 43.77], [1.37, 4.06, 42.62], [1.37, 1.39, 40.13], [0.01, 2.73, 38.99], [2.73, 2.73, 38.99], [1.37, 4.06, 37.84], [1.36, 1.35, 35.08], [5.36, 2.75, 33.93], [2.62, 2.77, 33.8], [1.27, 4.16, 33.02], [1.38, 6.74, 54.6], [0.02, 8.08, 53.44], [2.73, 8.08, 53.45], [1.38, 9.41, 52.3], [1.37, 6.73, 49.71], [0.01, 8.07, 48.56], [2.73, 8.07, 48.56], [1.37, 9.4, 47.41], [1.37, 6.73, 44.92], [0.01, 8.07, 43.77], [2.73, 8.07, 43.77], [1.37, 9.4, 42.62], [1.37, 6.73, 40.13], [0.01, 8.07, 38.99], [2.73, 8.07, 38.99], [1.37, 9.4, 37.84], [1.39, 6.79, 35.31], [0.06, 8.0, 34.07], [2.79, 8.06, 34.01], [1.43, 9.36, 32.88]], "relaxed_positions_A": [[5.43, 2.69, 8.21], [4.99, 7.4, 6.84], [4.69, 8.71, 8.69], [1.63, 1.21, 8.39], [0.87, 7.12, 8.77], [3.85, 4.24, 8.56], [2.79, 8.0, 9.97], [0.17, 0.05, 9.87], [2.65, 2.67, 9.89], [5.33, 5.35, 10.03], [1.33, 4.01, 11.3], [4.03, 6.64, 11.44], [4.06, 1.31, 11.23], [1.41, 9.37, 11.35], [5.41, 2.64, 12.65], [2.66, 5.29, 12.72], [0.01, 8.02, 12.68], [2.75, 0.02, 12.67], [4.07, 9.35, 14.02], [1.38, 1.34, 14.04], [1.34, 6.68, 14.04], [4.07, 4.01, 14.06], [2.72, 8.01, 15.4], [0.0, 0.0, 15.4], [2.72, 2.67, 15.4], [0.0, 5.34, 15.4], [1.36, 4.01, 16.73], [4.1, 6.68, 16.76], [4.05, 1.34, 16.76], [1.36, 9.35, 16.78], [0.0, 2.67, 18.12], [2.72, 5.34, 18.12], [0.0, 8.01, 18.12], [2.72, 0.0, 18.12], [4.07, 9.35, 19.45], [1.38, 1.34, 19.47], [1.34, 6.68, 19.47], [4.07, 4.01, 19.5], [2.72, 8.01, 20.83], [0.0, 0.0, 20.83], [2.72, 2.67, 20.83], [0.0, 5.34, 20.83], [1.36, 4.01, 22.17], [4.1, 6.68, 22.19], [4.05, 1.34, 22.19], [1.36, 9.35, 22.21], [0.0, 2.67, 23.55], [2.72, 5.34, 23.55], [0.0, 8.01, 23.55], [2.72, 0.0, 23.55], [4.07, 9.35, 24.88], [1.38, 1.34, 24.91], [1.34, 6.68, 24.91], [4.07, 4.01, 24.93], [2.73, 7.99, 26.27], [5.43, 0.01, 26.23], [2.73, 2.66, 26.28], [0.01, 5.33, 26.26], [1.35, 4.0, 27.61], [4.12, 6.65, 27.62], [4.1, 1.32, 27.63], [1.36, 9.37, 27.58], [0.0, 2.69, 29.04], [2.71, 5.34, 29.0], [0.03, 8.03, 28.93], [2.72, -0.03, 28.95], [3.92, 9.15, 30.3], [1.63, 1.45, 30.39], [1.46, 6.86, 30.39], [3.86, 3.81, 30.45], [0.06, 10.63, 31.01], [5.36, 5.34, 31.06], [4.08, 9.43, 54.53], [2.72, 0.08, 53.37], [0.01, 0.08, 53.37], [4.08, 1.42, 52.22], [4.08, 9.42, 49.63], [2.72, 0.07, 48.48], [0.0, 0.07, 48.48], [4.08, 1.41, 47.33], [4.08, 9.42, 44.84], [2.72, 0.07, 43.69], [0.0, 0.07, 43.7], [4.08, 1.41, 42.55], [4.08, 9.42, 40.06], [2.72, 0.07, 38.91], [0.0, 0.07, 38.91], [4.08, 1.41, 37.76], [4.06, 9.58, 35.2], [2.8, 0.12, 33.86], [0.22, 10.61, 34.35], [3.66, 1.56, 32.27], [4.08, 4.09, 54.53], [2.72, 5.42, 53.37], [0.01, 5.42, 53.37], [4.08, 6.76, 52.22], [4.08, 4.08, 49.63], [2.72, 5.41, 48.48], [0.0, 5.41, 48.48], [4.08, 6.75, 47.33], [4.08, 4.08, 44.84], [2.72, 5.41, 43.69], [0.0, 5.41, 43.7], [4.08, 6.75, 42.55], [4.08, 4.08, 40.06], [2.72, 5.41, 38.91], [0.0, 5.41, 38.91], [4.08, 6.75, 37.76], [4.06, 3.89, 35.22], [2.6, 5.44, 34.14], [5.32, 5.42, 34.35], [4.02, 6.73, 33.11], [1.37, 1.42, 54.53], [0.01, 2.75, 53.37], [2.72, 2.75, 53.37], [1.37, 4.09, 52.22], [1.36, 1.41, 49.63], [0.0, 2.74, 48.48], [2.72, 2.74, 48.48], [1.36, 4.08, 47.33], [1.36, 1.41, 44.84], [0.0, 2.74, 43.69], [2.72, 2.74, 43.7], [1.36, 4.08, 42.55], [1.36, 1.41, 40.06], [0.0, 2.74, 38.91], [2.72, 2.74, 38.91], [1.36, 4.08, 37.76], [1.44, 1.39, 35.14], [5.55, 2.79, 34.13], [2.74, 2.82, 33.72], [1.26, 4.17, 33.09], [1.37, 6.76, 54.53], [0.01, 8.09, 53.37], [2.72, 8.09, 53.37], [1.37, 9.43, 52.22], [1.36, 6.75, 49.63], [0.0, 8.08, 48.48], [2.72, 8.09, 48.48], [1.36, 9.42, 47.33], [1.36, 6.75, 44.84], [0.0, 8.08, 43.69], [2.72, 8.09, 43.7], [1.36, 9.42, 42.55], [1.36, 6.75, 40.06], [0.0, 8.08, 38.91], [2.72, 8.09, 38.91], [1.36, 9.42, 37.76], [1.29, 6.8, 35.33], [-0.08, 8.03, 34.14], [2.66, 8.08, 34.04], [1.33, 9.4, 33.0]], "largest_force_eV_per_A": 0.051}, "notes_on_the_results": {"known_limit": "Our DFT code often warns that a k-mesh, which is shifted off Γ, lacks the crystal's symmetry. For 107 bulk crystals with that warning, the HSE06 gaps were within 0.1 eV of VASP's. Its effect on the slabs is untested. ", "warnings": ["ZnGeP₂'s bare levels, and so the dipole, are those of its partly filled plane, and may be far from a real surface's. So may the line-up, where the crystals hardly bond.", "r²SCAN all but closes SnO's gap, so its edges are less sure.", "In r²SCAN's narrower gaps the two crystals' bands overlap, so charge that passes between them may make the offsets too small.", "The crystals have begun to react or mix, and the values include that. These atoms have lost at least half of their shortest bonds to their own crystal, and are bonded to the other: 1 Sn of SnO (from O to Zn)."]}, "run_times": ["structure search with the learned potential PET-MAD and D3 (152 atoms): 344 s on 16 vCPUs (Intel Xeon).", "r²SCAN+rVV10 potentials and edges of a bulk crystal in our DFT code, 2 runs (4 to 8 atoms): 5 to 7 s each on 16 vCPUs (AMD EPYC, Intel Xeon).", "HSE06 band edges of a bulk crystal in our DFT code, 2 runs (4 to 8 atoms): 8 to 21 s each on 16 vCPUs (AMD EPYC).", "r²SCAN+rVV10 relaxation of a slab in our DFT code, 5 runs (72 to 152 atoms): 90 to 580 s each on 16 vCPUs (AMD EPYC, Intel Xeon).", "r²SCAN+rVV10 single point of a slab in our DFT code, 5 runs (72 to 152 atoms): 43 to 208 s each on 16 vCPUs (AMD EPYC)."]}